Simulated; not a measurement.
{"material": "P6₃/mcm Zr₅Ge₃(10-10) on P2/c YTaO₄(001)", "family": "metals on semiconductors and insulators", "design": {"substrate": "YTaO4", "film": "Zr5Ge3", "fit": 1}, "method": "One abrupt interface between two stoichiometric slabs in vacuum, at 0 K, with the film strained to the substrate. Indices are on the axes of each space group's standard setting. Each crystal was relaxed beforehand in r²SCAN+rVV10 in VASP. The learned potential PET-MAD ranked its faces and endings, and with D3 chose the arrangement, and but for magnetic metals and some other magnets set the film's thinning and inner displacements and each slab's far face, which DFT holds as they are. r²SCAN+rVV10 in our DFT code (PAW, 480 eV, dipole correction) relaxed up to 6 Å on each side of the interface, and the same atoms of each slab alone, for up to three pairs of endings. The values are those of the pair with the highest work of separation less the cost of its two cuts, which is the potential's less what the bare slabs gain in DFT. Band edges are those of the unstrained bulk crystals in HSE06, plus any spin–orbit shift from r²SCAN in VASP, lined up by the atoms' potentials in each slab's middle, and followed to the interface along any field there.", "check_against_measurements": {"summary": "The barriers were compared with published measurements on 249 pairs, whatever face was measured and with a pair's two barriers related by its measured gap, and were 0.45 eV off for electrons and 0.53 for holes (root mean square), with the largest misses on wide gaps. Their differences between two substrates under one metal beat predicting none, though for electrons only narrowly without the gaps of over 5 eV, but those between two metals on one substrate didn't: they were 0.44 eV off against 0.38, though 70% of those measured at 0.2 eV or more had the right sign. The works were compared with those of 62 pairs, mostly from liquid drops on ceramics or glass and then raised by 28% (the median by which the solid metals' calculated surface energies exceed their liquids' measured surface tensions), and were 0.76 J/m² too high on average, most of all on nitrides, SiC and diamond, and their differences were worse than predicting none (1.04 against 0.54 J/m²). The dipole is unchecked. Where two metals' barriers were calculated to differ by 0.65 eV or more, the measured difference was typically a third of that, so a ranking of metals is the calculation's, and may not hold in real contacts. The 25 electron barriers that were calculated at 0.6 eV or less, with 1.5 eV or more for holes, were 0.5 eV too low on average. About a fifth of the library was added after this comparison: most of its magnets, ordered alloys and semimetals, every crystal of over 24 atoms, and those with Pr, Nd or a noble gas. Eleven electron barriers with those metals, seven of them Cr's, were then 0.77 eV off, or 0.43 without Cr on BN, which was 2.2 eV too low. Three more were stopped unfinished.", "properties": {"electron barrier": {"bar": "missed, with an error in a change of substrate of 0.63 eV, against a bar of 0.40 and 1.31 for predicting no change", "least_change_taken_as_resolved": "0.65 eV"}, "hole barrier": {"bar": "missed, with an error in a change of substrate of 0.80 eV, against a bar of 0.40 and 1.71 for predicting no change", "least_change_taken_as_resolved": "0.8 eV"}}, "failed": {"a barrier's change between two metals on one substrate": "an error of 0.44 eV, against a bar of 0.40 and 0.38 for predicting no change", "work of separation": "an error in a change of 1.04 J/m², against a bar of 0.45 and 0.54 for predicting no change"}}, "known_limit": "An outer plane is only partly filled on YTaO₄(001) (which keeps O of a plane of O₂). Such a face's bare levels may be far from a real surface's, and so may the line-up where the crystals hardly bond. Against measurements of liquid metals on crystals with a gap, this method's works of separation did worse than predicting no change. They are those of ideal, clean faces, and can be many times the measured ones, above all on diamond, SiC and nitrides.", "warnings": ["Nothing tests whether the two crystals would react, or whether this interface could be grown. Other faces, endings or oxygen contents can give very different values."], "substrate": {"formula": "YTaO4", "space_group": "P2/c", "lattice_lengths_A": [5.108, 5.432, 5.293], "face": "(001)", "cells_in_the_ending": 1, "outer_planes_before_relaxing": "O, O at 0.5 Å, YTa at 1.3 Å, O at 2.1 Å", "hse06_gap_eV": 5.63, "r2scan_rvv10_gap_without_spin_orbit_coupling_eV": 4.56, "spin_orbit_coupling_included": true, "bare_ionisation_energy_eV": 8.63, "bare_electron_affinity_eV": 3.0}, "film": {"formula": "Zr5Ge3", "space_group": "P6_3/mcm", "lattice_lengths_A": [8.062, 8.062, 5.594], "face": "(10-10)", "cells_in_the_ending": 1, "outer_planes_before_relaxing": "Zr₂, Zr₂ at 0.6 Å, Ge₂ at 0.9 Å, Ge₂ at 2.5 Å", "note": "The lattice lengths are the unstrained crystal's, and the bare levels the strained film's.", "bare_work_function_eV": 3.8}, "fit": "2 cells of Zr₅Ge₃(10-10) on 3 of YTaO₄(001), with [0001] along [010], in 83.2 Å² and 190 atoms; the film is strained by −2.9% and −5.0% in the plane and +2.9% along its normal", "values": {"electron_barrier_eV": 1.12, "hole_barrier_eV": 4.51, "work_of_separation_J_per_m2": 2.33, "shortest_distance_across_A": 2.19, "interface_dipole_eV": -0.32}, "standard_errors": {}, "definitions": {"electron_barrier_eV": "The substrate's conduction edge less the Fermi level.", "hole_barrier_eV": "The Fermi level less the substrate's valence edge.", "work_of_separation_J_per_m2": "The energy to part the interface into two relaxed slabs, with the film still strained.", "shortest_distance_across_A": "The shortest distance between an atom of the substrate and one of the film.", "interface_dipole_eV": "How far joining raises the film's levels against the substrate's, from where a common vacuum level puts them."}, "search": ["the learned potential PET-MAD, with D3's dispersion, relaxed 30 placings of 3 pairs of endings, and has a work of separation of 2.15 J/m² for this one", "YTaO₄ ends, before relaxing and in one cell of its face, in O, O at 0.5 Å, YTa at 1.3 Å, O at 2.1 Å", "Zr₅Ge₃ ends, before relaxing and in one cell of its face, in Zr₂, Zr₂ at 0.6 Å, Ge₂ at 0.9 Å, Ge₂ at 2.5 Å"], "other_endings": ["in the same DFT with Zr₅Ge₃ ending in Ge₂, Zr₂ at 0.4 Å, Zr₂ at 0.9 Å, Zr₂Ge₂ at 2.7 Å, which ranks 0.74 J/m² behind: electron barrier 1.27 eV, hole barrier 4.36 eV, dipole +0.18 eV and work of separation 1.41 J/m² (its joined cell's furthest atom, of O, moved 2.36 Å; less sure, for a rearranged joined cell)", "in the same DFT with Zr₅Ge₃ ending in Zr₂Ge₂, Zr₂ at 1.8 Å, Zr₂ at 2.3 Å, Ge₂ at 2.7 Å, which ranks 0.85 J/m² behind: electron barrier 1.17 eV, hole barrier 4.47 eV, dipole −0.50 eV and work of separation 1.51 J/m² (its joined cell's furthest atom, of O, moved 2.60 Å; less sure, for a rearranged joined cell)"], "bonding": "shortest distance across 2.19 Å (Zr–O, the film's atom first); contacts within 1.17 times their covalent radii and 0.7 Å of both atoms' shortest: Zr–O 16.8 per nm² at 2.19–2.77 Å, Zr–Ta 1.2 per nm² at 2.81 Å, Zr–Y 1.2 per nm² at 2.96 Å, Ge–Ta 1.2 per nm² at 3.07 Å, Ge–Y 1.2 per nm² at 3.44 Å", "structure": {"cell_A": [[0.0, 5.432, 0.0], [-15.325, 0.0, 0.0], [0.0, 0.0, 46.08]], "symbols": "O O Y Ta O O O O Y Ta O O O O Y Ta O O O O Y Ta O O O O Y Ta O O O O Y Ta O O O O Y Ta O O O O Y Ta O O O O Y Ta O O O O Y Ta O O O O Y Ta O O O O Y Ta O O O O Y Ta O O O O Y Ta O O O O Y Ta O O O O Y Ta O O O O Y Ta O O O O Y Ta O O O O Y Ta O O O O Y Ta O O O O Y Ta O O Zr Zr Ge Ge Zr Zr Zr Zr Ge Ge Ge Ge Zr Zr Zr Zr Zr Zr Ge Ge Zr Zr Zr Zr Ge Ge Ge Ge Zr Zr Zr Zr Zr Zr Ge Ge Zr Zr Zr Zr Ge Ge Ge Ge Zr Zr Zr Zr Zr Zr Ge Ge Zr Zr Zr Zr Ge Ge Ge Ge Zr Zr Zr Zr", "substrate_atoms": 126, "positions_from_the_learned_potential_A": [[-10.01, 2.72, 7.11], [-6.91, 0.32, 7.28], [-8.39, 4.14, 8.2], [-5.81, 1.51, 8.16], [-9.6, 0.37, 8.91], [-7.12, 2.47, 9.25], [-9.77, 2.99, 9.72], [-7.18, 5.03, 9.97], [-8.57, 1.29, 10.8], [-6.0, 3.82, 10.81], [-9.97, 5.04, 11.62], [-7.35, 3.03, 12.02], [-10.08, 2.42, 12.24], [-7.49, 0.44, 12.65], [-8.86, 4.16, 13.44], [-6.31, 1.66, 13.44], [-5.13, 0.44, 14.24], [-7.64, 2.38, 14.72], [-5.28, 3.05, 14.8], [-7.79, 4.99, 15.28], [-9.16, 1.27, 16.07], [-6.61, 3.77, 16.07], [-5.43, 4.99, 16.87], [-7.94, 3.05, 17.35], [-5.58, 2.38, 17.43], [-8.09, 0.44, 17.91], [-9.46, 4.16, 18.7], [-6.91, 1.66, 18.7], [-5.73, 0.44, 19.5], [-8.21, 2.39, 19.98], [-5.85, 3.09, 20.17], [-8.42, 4.94, 20.57], [-9.82, 1.14, 21.38], [-7.26, 3.74, 21.36], [-6.21, 5.21, 22.19], [-8.46, 2.69, 22.51], [-6.04, 2.47, 22.8], [-8.67, 0.05, 23.25], [-9.95, 3.77, 23.88], [-7.33, 1.26, 23.78], [-6.23, 0.04, 24.95], [-8.65, 1.99, 25.14], [-4.91, 2.72, 7.11], [-1.8, 0.32, 7.28], [-3.28, 4.14, 8.2], [-0.7, 1.51, 8.16], [-4.49, 0.37, 8.91], [-2.02, 2.47, 9.25], [-4.66, 2.99, 9.72], [-2.07, 5.03, 9.97], [-3.46, 1.29, 10.8], [-0.89, 3.82, 10.81], [-4.86, 5.04, 11.62], [-2.24, 3.03, 12.02], [-4.97, 2.42, 12.24], [-2.38, 0.44, 12.65], [-3.75, 4.16, 13.44], [-1.2, 1.66, 13.44], [-0.02, 0.44, 14.24], [-2.53, 2.38, 14.72], [-0.17, 3.05, 14.8], [-2.68, 4.99, 15.28], [-4.06, 1.27, 16.07], [-1.5, 3.77, 16.07], [-0.32, 4.99, 16.87], [-2.83, 3.05, 17.35], [-0.47, 2.38, 17.43], [-2.98, 0.44, 17.91], [-4.36, 4.16, 18.7], [-1.8, 1.66, 18.7], [-0.62, 0.44, 19.5], [-3.11, 2.46, 19.95], [-0.71, 3.04, 20.16], [-3.28, 5.04, 20.63], [-4.6, 1.36, 21.3], [-2.01, 3.87, 21.33], [-0.87, 5.1, 22.14], [-3.3, 3.01, 22.52], [-0.93, 2.53, 23.01], [-3.59, 0.61, 23.42], [-4.81, 4.22, 23.63], [-2.36, 1.85, 24.16], [-1.11, 0.4, 24.84], [-3.35, 3.38, 25.17], [-15.12, 2.72, 7.11], [-12.02, 0.32, 7.28], [-13.49, 4.14, 8.2], [-10.92, 1.51, 8.16], [-14.7, 0.37, 8.91], [-12.23, 2.47, 9.25], [-14.88, 2.99, 9.72], [-12.28, 5.03, 9.97], [-13.68, 1.29, 10.8], [-11.11, 3.82, 10.81], [-15.08, 5.04, 11.62], [-12.46, 3.03, 12.02], [-15.19, 2.42, 12.24], [-12.6, 0.44, 12.65], [-13.97, 4.16, 13.44], [-11.42, 1.66, 13.44], [-10.24, 0.44, 14.24], [-12.75, 2.38, 14.72], [-10.39, 3.05, 14.8], [-12.9, 4.99, 15.28], [-14.27, 1.27, 16.07], [-11.72, 3.77, 16.07], [-10.54, 4.99, 16.87], [-13.05, 3.05, 17.35], [-10.69, 2.38, 17.43], [-13.2, 0.44, 17.91], [-14.57, 4.16, 18.7], [-12.02, 1.66, 18.7], [-10.84, 0.44, 19.5], [-13.37, 2.49, 19.9], [-10.96, 2.95, 20.16], [-13.43, 5.18, 20.48], [-14.78, 1.37, 21.4], [-12.39, 3.86, 21.23], [-11.08, 4.78, 22.21], [-13.64, 3.16, 22.4], [-11.17, 2.03, 23.1], [-13.69, 0.54, 23.3], [-15.01, 4.25, 23.93], [-12.35, 1.33, 24.43], [-11.37, 5.17, 25.01], [-13.77, 2.64, 25.0], [-11.92, 1.32, 38.88], [-8.06, 4.04, 38.87], [-9.14, 1.32, 38.97], [-10.84, 4.04, 38.97], [-7.15, 1.32, 37.18], [-12.83, 4.04, 37.18], [-9.99, 2.68, 36.61], [-9.99, 5.39, 36.6], [-7.63, 4.04, 36.18], [-12.35, 1.32, 36.18], [-8.51, 1.33, 34.6], [-11.46, 4.04, 34.59], [-6.15, 2.68, 34.16], [-6.16, 5.4, 34.16], [-8.99, 4.04, 33.65], [-10.98, 1.32, 33.65], [-8.18, 1.32, 31.81], [-11.8, 4.04, 31.8], [-12.99, 1.32, 31.8], [-6.99, 4.04, 31.8], [-10.99, 1.31, 29.96], [-9.03, 4.03, 30.02], [-13.83, 2.68, 29.42], [-13.82, 5.39, 29.45], [-11.45, 4.03, 28.97], [-8.53, 1.3, 29.03], [-12.37, 1.34, 27.47], [-7.68, 4.07, 27.55], [-9.9, 2.61, 26.96], [-10.06, 5.36, 26.85], [-12.75, 4.0, 26.45], [-7.1, 1.27, 26.6], [-4.26, 1.32, 38.88], [-0.4, 4.04, 38.87], [-1.48, 1.32, 38.97], [-3.18, 4.04, 38.97], [-14.81, 1.32, 37.18], [-5.17, 4.04, 37.18], [-2.33, 2.68, 36.61], [-2.33, 5.39, 36.6], [-15.29, 4.04, 36.18], [-4.69, 1.32, 36.18], [-0.85, 1.33, 34.6], [-3.8, 4.04, 34.59], [-13.82, 2.68, 34.16], [-13.82, 5.4, 34.16], [-1.33, 4.04, 33.65], [-3.32, 1.32, 33.65], [-0.52, 1.32, 31.81], [-4.13, 4.04, 31.8], [-5.33, 1.32, 31.8], [-14.65, 4.04, 31.8], [-3.29, 1.33, 30.03], [-1.33, 4.04, 29.98], [-6.15, 2.68, 29.48], [-6.16, 5.4, 29.49], [-3.79, 4.09, 29.02], [-0.87, 1.29, 28.96], [-4.62, 1.3, 27.54], [-15.31, 4.05, 27.44], [-2.38, 2.73, 27.06], [-2.27, 0.01, 26.73], [-5.2, 4.08, 26.62], [-14.92, 1.35, 26.39]], "relaxed_positions_A": [[-10.01, 2.72, 7.11], [-6.91, 0.32, 7.28], [-8.39, 4.14, 8.2], [-5.81, 1.51, 8.16], [-9.6, 0.37, 8.91], [-7.12, 2.47, 9.25], [-9.77, 2.99, 9.72], [-7.18, 5.03, 9.97], [-8.57, 1.29, 10.8], [-6.0, 3.82, 10.81], [-9.97, 5.04, 11.62], [-7.35, 3.03, 12.02], [-10.08, 2.42, 12.24], [-7.49, 0.44, 12.65], [-8.86, 4.16, 13.44], [-6.31, 1.66, 13.44], [-5.13, 0.44, 14.24], [-7.64, 2.38, 14.72], [-5.28, 3.05, 14.8], [-7.79, 4.99, 15.28], [-9.16, 1.27, 16.07], [-6.61, 3.77, 16.07], [-5.43, 4.99, 16.87], [-7.94, 3.05, 17.35], [-5.58, 2.38, 17.43], [-8.09, 0.44, 17.91], [-9.46, 4.16, 18.7], [-6.91, 1.66, 18.7], [-5.73, 0.44, 19.5], [-8.23, 2.36, 19.96], [-5.88, 3.09, 20.1], [-8.44, 4.92, 20.55], [-9.84, 1.11, 21.42], [-7.27, 3.71, 21.34], [-6.22, 5.16, 22.15], [-8.5, 2.71, 22.51], [-6.09, 2.44, 22.71], [-8.71, 0.05, 23.23], [-10.0, 3.75, 23.88], [-7.37, 1.3, 23.76], [-6.26, 0.15, 24.91], [-8.78, 1.87, 25.19], [-4.91, 2.72, 7.11], [-1.8, 0.32, 7.28], [-3.28, 4.14, 8.2], [-0.7, 1.51, 8.16], [-4.49, 0.37, 8.91], [-2.02, 2.47, 9.25], [-4.66, 2.99, 9.72], [-2.07, 5.03, 9.97], [-3.46, 1.29, 10.8], [-0.89, 3.82, 10.81], [-4.86, 5.04, 11.62], [-2.24, 3.03, 12.02], [-4.97, 2.42, 12.24], [-2.38, 0.44, 12.65], [-3.75, 4.16, 13.44], [-1.2, 1.66, 13.44], [-0.02, 0.44, 14.24], [-2.53, 2.38, 14.72], [-0.17, 3.05, 14.8], [-2.68, 4.99, 15.28], [-4.06, 1.27, 16.07], [-1.5, 3.77, 16.07], [-0.32, 4.99, 16.87], [-2.83, 3.05, 17.35], [-0.47, 2.38, 17.43], [-2.98, 0.44, 17.91], [-4.36, 4.16, 18.7], [-1.8, 1.66, 18.7], [-0.62, 0.44, 19.5], [-3.13, 2.43, 19.93], [-0.75, 3.06, 20.11], [-3.29, 5.02, 20.61], [-4.6, 1.33, 21.32], [-2.03, 3.85, 21.35], [-0.92, 5.12, 22.13], [-3.39, 3.03, 22.49], [-1.0, 2.58, 22.91], [-3.64, 0.62, 23.43], [-4.9, 4.18, 23.66], [-2.4, 1.88, 24.12], [-1.11, 0.48, 24.81], [-3.35, 3.45, 25.17], [-15.12, 2.72, 7.11], [-12.02, 0.32, 7.28], [-13.49, 4.14, 8.2], [-10.92, 1.51, 8.16], [-14.7, 0.37, 8.91], [-12.23, 2.47, 9.25], [-14.88, 2.99, 9.72], [-12.28, 5.03, 9.97], [-13.68, 1.29, 10.8], [-11.11, 3.82, 10.81], [-15.08, 5.04, 11.62], [-12.46, 3.03, 12.02], [-15.19, 2.42, 12.24], [-12.6, 0.44, 12.65], [-13.97, 4.16, 13.44], [-11.42, 1.66, 13.44], [-10.24, 0.44, 14.24], [-12.75, 2.38, 14.72], [-10.39, 3.05, 14.8], [-12.9, 4.99, 15.28], [-14.27, 1.27, 16.07], [-11.72, 3.77, 16.07], [-10.54, 4.99, 16.87], [-13.05, 3.05, 17.35], [-10.69, 2.38, 17.43], [-13.2, 0.44, 17.91], [-14.57, 4.16, 18.7], [-12.02, 1.66, 18.7], [-10.84, 0.44, 19.5], [-13.39, 2.45, 19.89], [-11.0, 2.98, 20.11], [-13.44, 5.13, 20.46], [-14.82, 1.36, 21.38], [-12.41, 3.82, 21.26], [-11.12, 4.81, 22.19], [-13.74, 3.15, 22.38], [-11.26, 2.11, 22.99], [-13.7, 0.5, 23.15], [-15.05, 4.28, 23.94], [-12.47, 1.31, 24.34], [-11.33, 5.27, 24.94], [-13.74, 2.69, 24.98], [-11.91, 1.41, 38.84], [-8.05, 4.13, 38.84], [-9.12, 1.41, 38.93], [-10.83, 4.13, 38.93], [-7.13, 1.41, 37.14], [-12.82, 4.13, 37.14], [-9.97, 2.77, 36.57], [-9.97, 5.48, 36.57], [-7.61, 4.13, 36.14], [-12.34, 1.41, 36.14], [-8.5, 1.41, 34.56], [-11.45, 4.13, 34.56], [-6.14, 2.77, 34.12], [-6.14, 5.49, 34.12], [-8.98, 4.13, 33.61], [-10.97, 1.41, 33.61], [-8.16, 1.41, 31.77], [-11.78, 4.13, 31.77], [-12.98, 1.41, 31.77], [-6.97, 4.13, 31.77], [-10.98, 1.43, 29.92], [-9.01, 4.12, 29.99], [-13.82, 2.77, 29.34], [-13.8, 5.48, 29.41], [-11.44, 4.16, 28.93], [-8.51, 1.38, 29.0], [-12.35, 1.41, 27.41], [-7.68, 4.21, 27.49], [-9.91, 2.73, 27.0], [-10.01, 5.51, 26.74], [-12.72, 4.14, 26.39], [-7.09, 1.42, 26.56], [-4.25, 1.41, 38.84], [-0.38, 4.13, 38.84], [-1.46, 1.41, 38.93], [-3.17, 4.13, 38.93], [-14.8, 1.41, 37.14], [-5.15, 4.13, 37.14], [-2.31, 2.77, 36.57], [-2.31, 5.48, 36.57], [-15.27, 4.13, 36.14], [-4.68, 1.41, 36.14], [-0.84, 1.41, 34.56], [-3.79, 4.13, 34.56], [-13.8, 2.77, 34.12], [-13.8, 5.49, 34.12], [-1.31, 4.13, 33.61], [-3.31, 1.41, 33.61], [-0.5, 1.41, 31.77], [-4.12, 4.13, 31.77], [-5.31, 1.41, 31.77], [-14.64, 4.13, 31.77], [-3.28, 1.43, 30.0], [-1.3, 4.11, 29.93], [-6.14, 2.78, 29.41], [-6.14, 5.49, 29.46], [-3.76, 4.17, 28.99], [-0.85, 1.35, 28.94], [-4.61, 1.35, 27.51], [-15.28, 4.16, 27.37], [-2.36, 2.79, 27.0], [-2.28, 0.07, 26.7], [-5.18, 4.15, 26.61], [-14.91, 1.41, 26.37]], "largest_force_eV_per_A": 0.074}, "run_times": ["structure search with the learned potential PET-MAD and D3 (190 atoms): 491 s on 16 vCPUs (AMD EPYC).", "r²SCAN+rVV10 potentials and edges of a bulk crystal in our DFT code (12 atoms): 4 s on 16 vCPUs (AMD EPYC).", "HSE06 band edges of a bulk crystal in our DFT code (12 atoms): 12 s on 16 vCPUs (AMD EPYC).", "r²SCAN+rVV10 relaxation of a slab in our DFT code, 7 runs (64 to 190 atoms): 90 to 1,710 s each on 16 vCPUs (AMD EPYC, Intel Xeon).", "r²SCAN+rVV10 single point of a slab in our DFT code, 7 runs (64 to 190 atoms): 40 to 653 s each on 16 vCPUs (AMD EPYC, Intel Xeon)."]}